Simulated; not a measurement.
{"material": "R-3m PtCoO₂(0001) on Fm-3m NaI(100)", "family": "metals on semiconductors and insulators", "design": {"substrate": "NaI", "film": "PtCoO2", "fit": 1}, "method": "One abrupt interface between two stoichiometric slabs in vacuum, at 0 K, with the film strained to the substrate. Indices are on the axes of each space group's standard setting. Each crystal was relaxed beforehand in r²SCAN+rVV10 in VASP. The learned potential PET-MAD ranked its faces and endings, and with D3 chose the arrangement, and but for magnetic metals and some other magnets set the film's thinning and inner displacements and each slab's far face, which DFT holds as they are. r²SCAN+rVV10 in our DFT code (PAW, 480 eV, dipole correction) relaxed up to 6 Å on each side of the interface, and the same atoms of each slab alone, for up to three pairs of endings. The values are those of the pair with the highest work of separation less the cost of its two cuts, which is the potential's less what the bare slabs gain in DFT. Band edges are those of the unstrained bulk crystals in HSE06, plus any spin–orbit shift from r²SCAN in VASP, lined up by the atoms' potentials in each slab's middle, and followed to the interface along any field there.", "check_against_measurements": {"summary": "The barriers were compared with published measurements on 249 pairs, whatever face was measured and with a pair's two barriers related by its measured gap, and were 0.45 eV off for electrons and 0.53 for holes (root mean square), with the largest misses on wide gaps. Their differences between two substrates under one metal beat predicting none, though for electrons only narrowly without the gaps of over 5 eV, but those between two metals on one substrate didn't: they were 0.44 eV off against 0.38, though 70% of those measured at 0.2 eV or more had the right sign. The works were compared with those of 62 pairs, mostly from liquid drops on ceramics or glass and then raised by 28% (the median by which the solid metals' calculated surface energies exceed their liquids' measured surface tensions), and were 0.76 J/m² too high on average, most of all on nitrides, SiC and diamond, and their differences were worse than predicting none (1.04 against 0.54 J/m²). The dipole is unchecked. Where two metals' barriers were calculated to differ by 0.65 eV or more, the measured difference was typically a third of that, so a ranking of metals is the calculation's, and may not hold in real contacts. The 25 electron barriers that were calculated at 0.6 eV or less, with 1.5 eV or more for holes, were 0.5 eV too low on average. About a fifth of the library was added after this comparison: most of its magnets, ordered alloys and semimetals, every crystal of over 24 atoms, and those with Pr, Nd or a noble gas. Eleven electron barriers with those metals, seven of them Cr's, were then 0.77 eV off, or 0.43 without Cr on BN, which was 2.2 eV too low. Three more were stopped unfinished.", "properties": {"electron barrier": {"bar": "missed, with an error in a change of substrate of 0.63 eV, against a bar of 0.40 and 1.31 for predicting no change", "least_change_taken_as_resolved": "0.65 eV"}, "hole barrier": {"bar": "missed, with an error in a change of substrate of 0.80 eV, against a bar of 0.40 and 1.71 for predicting no change", "least_change_taken_as_resolved": "0.8 eV"}}, "failed": {"a barrier's change between two metals on one substrate": "an error of 0.44 eV, against a bar of 0.40 and 0.38 for predicting no change", "work of separation": "an error in a change of 1.04 J/m², against a bar of 0.45 and 0.54 for predicting no change"}}, "known_limit": "Against measurements of liquid metals on crystals with a gap, this method's works of separation did worse than predicting no change. They are those of ideal, clean faces, and can be many times the measured ones, above all on diamond, SiC and nitrides. Our DFT code often warns that a k-mesh, which is shifted off Γ, lacks the crystal's symmetry. For 107 bulk crystals with that warning, the HSE06 gaps were within 0.1 eV of VASP's. Its effect on the slabs is untested.", "warnings": ["Nothing tests how far the two crystals would react in time, or whether this interface could be grown. Other faces, endings or oxygen contents can give very different values."], "substrate": {"formula": "NaI", "space_group": "Fm-3m", "lattice_lengths_A": [6.381, 6.381, 6.381], "face": "(100)", "cells_in_the_ending": 1, "outer_planes_before_relaxing": "NaI, NaI at 3.2 Å", "on_the_relaxed_bare_face": "each element's outermost atom lies at a depth of 0.0 Å for I and 0.2 Å for Na", "hse06_gap_eV": 4.47, "r2scan_rvv10_gap_without_spin_orbit_coupling_eV": 4.49, "spin_orbit_coupling_included": true, "bare_ionisation_energy_eV": 6.12, "bare_electron_affinity_eV": 1.65}, "film": {"formula": "PtCoO2", "space_group": "R-3m", "lattice_lengths_A": [2.815, 2.815, 17.819], "face": "(0001)", "cells_in_the_ending": 1, "outer_planes_before_relaxing": "Pt, O at 2.0 Å, Co at 3.0 Å", "on_the_relaxed_bare_face": "each element's outermost atom lies at a depth of 0.0 Å for Pt, 2.1 Å for O and 3.0 Å for Co", "note": "The lattice lengths are the unstrained crystal's, and the bare levels the strained film's.", "bare_work_function_eV": 5.32}, "fit": "15 cells of PtCoO₂(0001) on 5 of NaI(100), with [5-720] along [01-3], in 101.8 Å² and 180 atoms; the film is strained by +1.4% and −2.5% in the plane and +0.4% along its normal", "values": {"electron_barrier_eV": 0.97, "hole_barrier_eV": 3.5, "work_of_separation_J_per_m2": 1.21, "shortest_distance_across_A": 2.62, "interface_dipole_eV": 2.7}, "standard_errors": {}, "definitions": {"electron_barrier_eV": "The substrate's conduction edge less the Fermi level.", "hole_barrier_eV": "The Fermi level less the substrate's valence edge.", "work_of_separation_J_per_m2": "The energy to part the interface into two relaxed slabs, with the film still strained.", "shortest_distance_across_A": "The shortest distance between an atom of the substrate and one of the film.", "interface_dipole_eV": "How far joining raises the film's levels against the substrate's, from where a common vacuum level puts them."}, "search": ["the learned potential PET-MAD, with D3's dispersion, relaxed 32 placings of 2 pairs of endings, and has a work of separation of 1.39 J/m² for this one", "NaI ends, before relaxing and in one cell of its face, in NaI, NaI at 3.2 Å", "PtCoO₂ ends, before relaxing and in one cell of its face, in Pt, O at 2.0 Å, Co at 3.0 Å"], "other_endings": ["in the same DFT with PtCoO₂ ending in O, Co at 1.0 Å, O at 1.9 Å, which ranks 0.54 J/m² behind: electron barrier 4.07 eV, hole barrier 0.40 eV, dipole +2.18 eV and work of separation 0.74 J/m², with a bare work function of 7.91 eV for PtCoO₂ and O–I nearest across (its joined cell's furthest atom, of Na, moved 0.98 Å)"], "bonding": "shortest distance across 2.62 Å (Pt–I, the film's atom first); contacts within 1.17 times their covalent radii and 0.7 Å of both atoms' shortest: Pt–I 9.8 per nm² at 2.62–3.06 Å, Pt–Na 12.8 per nm² at 2.74–3.40 Å", "structure": {"cell_A": [[4.512, 9.024, 0.0], [-9.024, 4.512, 0.0], [0.0, 0.0, 43.2]], "symbols": "Na I Na I Na I Na I Na I Na I Na I Na I Na I Na I Na I Na I Na I Na I Na I Na I Na I Na I Na I Na I Na I Na I Na I Na I Na I Na I Na I Na I Na I Na I O Co O Pt O Co O Pt O Co O Pt O Co O Pt O Co O Pt O Co O Pt O Co O Pt O Co O Pt O Co O Pt O Co O Pt O Co O Pt O Co O Pt O Co O Pt O Co O Pt O Co O Pt O Co O Pt O Co O Pt O Co O Pt O Co O Pt O Co O Pt O Co O Pt O Co O Pt O Co O Pt O Co O Pt O Co O Pt O Co O Pt O Co O Pt O Co O Pt O Co O Pt O Co O Pt", "substrate_atoms": 60, "positions_from_the_learned_potential_A": [[-2.25, 6.77, 7.52], [-4.51, 4.51, 7.34], [-4.5, 4.52, 10.55], [-2.25, 6.77, 10.62], [-2.26, 6.77, 13.78], [-4.51, 4.51, 13.78], [-4.51, 4.51, 16.97], [-2.26, 6.77, 16.97], [-2.28, 6.76, 20.01], [-4.53, 4.5, 20.16], [-4.53, 4.49, 23.22], [-2.46, 6.76, 23.3], [-2.25, 11.28, 7.52], [-4.51, 9.02, 7.34], [-4.5, 9.03, 10.55], [-2.25, 11.28, 10.62], [-2.26, 11.28, 13.78], [-4.51, 9.02, 13.78], [-4.51, 9.02, 16.97], [-2.26, 11.28, 16.97], [-2.26, 11.26, 20.01], [-4.55, 9.03, 20.23], [-4.5, 9.1, 23.35], [-2.09, 11.24, 23.29], [-6.76, 6.77, 7.52], [-9.02, 4.51, 7.34], [-9.01, 4.52, 10.55], [-6.77, 6.77, 10.62], [-6.77, 6.77, 13.78], [0.0, 0.0, 13.78], [0.0, 0.0, 16.97], [-6.77, 6.77, 16.97], [-6.79, 6.76, 20.02], [4.5, 9.03, 20.3], [-4.36, 13.41, 23.43], [-6.84, 6.88, 23.62], [2.26, 6.77, 7.52], [0.01, 4.51, 7.34], [0.01, 4.52, 10.55], [2.26, 6.77, 10.62], [2.26, 6.77, 13.78], [0.0, 4.51, 13.78], [0.0, 4.51, 16.97], [2.26, 6.77, 16.97], [2.24, 6.75, 20.02], [-0.02, 4.49, 20.3], [-0.16, 4.62, 23.43], [2.26, 6.76, 23.56], [-2.25, 2.26, 7.52], [0.01, 9.02, 7.34], [0.01, 9.03, 10.55], [-2.25, 2.26, 10.62], [-2.26, 2.26, 13.78], [0.0, 9.02, 13.78], [0.0, 9.02, 16.97], [-2.26, 2.26, 16.97], [-2.27, 2.23, 20.02], [0.01, 8.99, 20.24], [-0.04, 8.9, 23.36], [-2.21, 2.14, 23.63], [2.01, 9.68, 35.86], [-0.99, 1.16, 34.98], [0.54, 1.67, 33.97], [0.53, 1.67, 32.0], [0.54, 1.67, 29.99], [2.06, 9.7, 29.02], [-0.92, 1.16, 28.06], [-0.98, 1.2, 25.97], [-8.82, 4.57, 35.86], [-7.3, 5.07, 34.98], [-5.78, 5.58, 33.97], [-5.78, 5.58, 32.0], [-5.78, 5.58, 29.99], [-8.77, 4.58, 29.04], [-7.25, 5.07, 28.07], [-7.24, 5.11, 25.98], [-6.11, 3.97, 35.86], [-4.6, 4.47, 34.98], [-3.07, 4.98, 33.97], [-3.08, 4.98, 32.0], [-3.07, 4.98, 30.0], [-6.06, 3.98, 29.03], [-4.55, 4.49, 28.12], [-4.55, 4.49, 25.99], [0.21, 7.58, 35.86], [1.72, 8.08, 34.98], [3.24, 8.59, 33.97], [3.24, 8.58, 32.0], [3.24, 8.59, 30.0], [0.25, 7.59, 29.04], [1.76, 8.11, 28.05], [1.78, 8.02, 25.97], [2.91, 6.98, 35.86], [-4.6, 11.99, 34.98], [-3.07, 12.5, 33.97], [-3.08, 12.5, 32.0], [-3.07, 12.49, 30.01], [2.96, 6.99, 29.03], [-4.54, 12.01, 28.11], [-4.51, 12.01, 26.0], [-3.4, 10.89, 35.86], [-1.89, 11.39, 34.98], [-4.88, 2.88, 33.97], [-4.88, 2.87, 32.0], [-4.88, 2.87, 30.0], [-3.36, 10.9, 29.04], [-1.83, 11.4, 28.02], [-1.85, 11.39, 25.93], [-0.7, 10.28, 35.86], [0.82, 10.79, 34.98], [-2.17, 2.27, 33.97], [-2.17, 2.27, 32.0], [-2.17, 2.27, 29.99], [-0.65, 10.29, 29.03], [0.84, 10.8, 28.05], [0.89, 10.81, 25.97], [-1.6, 5.47, 35.86], [-0.08, 5.98, 34.98], [1.44, 6.48, 33.97], [1.44, 6.48, 32.0], [1.44, 6.48, 30.0], [-1.55, 5.49, 29.03], [-0.03, 5.99, 28.12], [-0.08, 6.0, 26.0], [1.11, 4.87, 35.86], [2.62, 5.38, 34.98], [-4.88, 10.4, 33.97], [-4.88, 10.39, 32.0], [-4.88, 10.39, 30.0], [1.15, 4.88, 29.03], [2.68, 5.37, 28.05], [2.66, 5.47, 25.97], [-5.21, 8.78, 35.86], [-3.69, 9.29, 34.98], [-2.17, 9.79, 33.97], [-2.17, 9.79, 32.0], [-2.17, 9.79, 30.01], [-5.16, 8.79, 29.03], [-3.64, 9.3, 28.12], [-3.63, 9.32, 26.0], [-2.5, 8.18, 35.86], [-0.99, 8.68, 34.98], [0.54, 9.19, 33.97], [0.53, 9.19, 32.0], [0.54, 9.2, 30.0], [-2.46, 8.19, 29.04], [-0.93, 8.7, 28.12], [-0.96, 8.69, 26.0], [-0.7, 2.76, 35.86], [0.82, 3.27, 34.98], [-6.68, 8.29, 33.97], [-6.69, 8.28, 32.0], [-6.69, 8.28, 29.99], [-0.65, 2.78, 29.02], [0.86, 3.3, 28.05], [0.92, 3.26, 25.97], [-7.01, 6.67, 35.86], [-5.5, 7.18, 34.98], [-3.97, 7.69, 33.97], [-3.98, 7.68, 32.0], [-3.98, 7.68, 30.0], [-6.97, 6.69, 29.01], [-5.42, 7.2, 28.05], [-5.47, 7.19, 25.97], [-4.31, 6.07, 35.86], [-2.79, 6.58, 34.98], [-1.27, 7.09, 33.97], [-1.27, 7.08, 32.0], [-1.27, 7.08, 30.01], [-4.26, 6.08, 29.03], [-2.74, 6.59, 28.03], [-2.73, 6.61, 25.93], [-3.4, 3.37, 35.86], [-1.89, 3.87, 34.98], [-0.36, 4.38, 33.97], [-0.37, 4.37, 32.0], [-0.37, 4.37, 30.0], [-3.36, 3.38, 29.03], [-1.83, 3.9, 28.07], [-1.85, 3.85, 25.98]], "relaxed_positions_A": [[-2.25, 6.77, 7.52], [-4.51, 4.51, 7.34], [-4.5, 4.52, 10.55], [-2.25, 6.77, 10.62], [-2.26, 6.77, 13.78], [-4.51, 4.51, 13.78], [-4.51, 4.51, 16.97], [-2.26, 6.77, 16.97], [-2.28, 6.77, 20.14], [-4.52, 4.5, 20.09], [-4.54, 4.5, 23.19], [-2.45, 6.74, 23.34], [-2.25, 11.28, 7.52], [-4.51, 9.02, 7.34], [-4.5, 9.03, 10.55], [-2.25, 11.28, 10.62], [-2.26, 11.28, 13.78], [-4.51, 9.02, 13.78], [-4.51, 9.02, 16.97], [-2.26, 11.28, 16.97], [-2.25, 11.27, 20.14], [-4.54, 9.04, 20.16], [-4.5, 9.1, 23.34], [-2.1, 11.26, 23.34], [-6.76, 6.77, 7.52], [-9.02, 4.51, 7.34], [-9.01, 4.52, 10.55], [-6.77, 6.77, 10.62], [-6.77, 6.77, 13.78], [0.0, 0.0, 13.78], [0.0, 0.0, 16.97], [-6.77, 6.77, 16.97], [-6.78, 6.78, 20.2], [4.51, 9.02, 20.22], [-4.35, 13.47, 23.44], [-6.8, 6.94, 23.59], [2.26, 6.77, 7.52], [0.01, 4.51, 7.34], [0.01, 4.52, 10.55], [2.26, 6.77, 10.62], [2.26, 6.77, 13.78], [0.0, 4.51, 13.78], [0.0, 4.51, 16.97], [2.26, 6.77, 16.97], [2.25, 6.76, 20.19], [-0.02, 4.5, 20.22], [-0.19, 4.56, 23.44], [2.26, 6.76, 23.63], [-2.25, 2.26, 7.52], [0.01, 9.02, 7.34], [0.01, 9.03, 10.55], [-2.25, 2.26, 10.62], [-2.26, 2.26, 13.78], [0.0, 9.02, 13.78], [0.0, 9.02, 16.97], [-2.26, 2.26, 16.97], [-2.27, 2.23, 20.21], [0.01, 8.99, 20.17], [-0.04, 8.91, 23.36], [-2.26, 2.08, 23.59], [2.02, 9.69, 35.86], [-0.98, 1.17, 34.98], [0.54, 1.68, 33.98], [0.54, 1.67, 32.01], [0.54, 1.67, 30.0], [2.06, 9.7, 29.01], [-0.92, 1.17, 28.04], [-0.96, 1.2, 25.96], [-8.81, 4.57, 35.86], [-7.3, 5.08, 34.98], [-5.77, 5.59, 33.98], [-5.78, 5.58, 32.01], [-5.78, 5.58, 30.0], [-8.77, 4.58, 29.03], [-7.25, 5.08, 28.07], [-7.24, 5.07, 25.96], [-6.1, 3.97, 35.86], [-4.59, 4.48, 34.98], [-3.06, 4.99, 33.98], [-3.07, 4.98, 32.01], [-3.07, 4.98, 30.01], [-6.06, 3.98, 29.03], [-4.54, 4.49, 28.1], [-4.55, 4.48, 25.92], [0.21, 7.58, 35.86], [1.73, 8.09, 34.98], [3.25, 8.59, 33.98], [3.25, 8.59, 32.01], [3.23, 8.59, 30.0], [0.25, 7.59, 29.04], [1.76, 8.11, 28.04], [1.77, 8.04, 25.98], [2.92, 6.98, 35.86], [-4.59, 12.0, 34.98], [-3.06, 12.5, 33.98], [-3.07, 12.5, 32.01], [-3.07, 12.5, 30.01], [2.96, 6.99, 29.02], [-4.54, 12.0, 28.08], [-4.52, 12.02, 25.94], [-3.4, 10.89, 35.86], [-1.88, 11.4, 34.98], [-4.87, 2.88, 33.98], [-4.87, 2.87, 32.01], [-4.88, 2.87, 30.0], [-3.36, 10.9, 29.03], [-1.84, 11.4, 28.01], [-1.86, 11.38, 25.95], [-0.69, 10.29, 35.86], [0.83, 10.79, 34.98], [-2.16, 2.28, 33.98], [-2.17, 2.27, 32.01], [-2.17, 2.26, 30.0], [-0.65, 10.3, 29.02], [0.85, 10.81, 28.03], [0.89, 10.83, 25.97], [-1.59, 5.48, 35.86], [-0.08, 5.98, 34.98], [1.45, 6.49, 33.98], [1.44, 6.48, 32.01], [1.44, 6.47, 30.0], [-1.55, 5.49, 29.02], [-0.03, 5.99, 28.09], [-0.06, 5.99, 25.93], [1.12, 4.87, 35.86], [2.63, 5.38, 34.98], [-4.87, 10.4, 33.98], [-4.87, 10.39, 32.01], [-4.88, 10.39, 30.0], [1.15, 4.88, 29.02], [2.69, 5.37, 28.04], [2.68, 5.45, 25.98], [-5.2, 8.78, 35.86], [-3.69, 9.29, 34.98], [-2.16, 9.8, 33.98], [-2.17, 9.79, 32.01], [-2.17, 9.79, 30.01], [-5.15, 8.79, 29.03], [-3.64, 9.3, 28.1], [-3.61, 9.28, 25.95], [-2.49, 8.18, 35.86], [-0.98, 8.69, 34.98], [0.54, 9.2, 33.98], [0.54, 9.19, 32.01], [0.54, 9.2, 30.0], [-2.46, 8.19, 29.03], [-0.93, 8.7, 28.1], [-0.98, 8.71, 25.95], [-0.69, 2.77, 35.86], [0.83, 3.27, 34.98], [-6.67, 8.29, 33.98], [-6.68, 8.29, 32.01], [-6.69, 8.28, 30.0], [-0.65, 2.78, 29.02], [0.86, 3.29, 28.04], [0.9, 3.27, 25.96], [-7.01, 6.68, 35.86], [-5.49, 7.18, 34.98], [-3.97, 7.69, 33.98], [-3.97, 7.69, 32.01], [-3.98, 7.68, 30.01], [-6.97, 6.69, 29.01], [-5.42, 7.19, 28.03], [-5.47, 7.17, 25.97], [-4.3, 6.08, 35.86], [-2.78, 6.58, 34.98], [-1.26, 7.09, 33.98], [-1.26, 7.08, 32.01], [-1.27, 7.08, 30.01], [-4.25, 6.08, 29.02], [-2.74, 6.59, 28.01], [-2.71, 6.61, 25.95], [-3.4, 3.37, 35.86], [-1.88, 3.88, 34.98], [-0.36, 4.38, 33.98], [-0.36, 4.38, 32.01], [-0.37, 4.38, 30.0], [-3.36, 3.39, 29.03], [-1.84, 3.9, 28.06], [-1.85, 3.9, 25.97]], "largest_force_eV_per_A": 0.073}, "run_times": ["structure search with the learned potential PET-MAD and D3 (180 atoms): 313 s on 16 vCPUs (AMD EPYC).", "r²SCAN+rVV10 potentials and edges of a bulk crystal in our DFT code (2 atoms): 7 s on 16 vCPUs (Intel Xeon).", "HSE06 band edges of a bulk crystal in our DFT code (2 atoms): 5 s on 16 vCPUs (AMD EPYC).", "r²SCAN+rVV10 relaxation of a slab in our DFT code, 5 runs (60 to 180 atoms): 30 to 1,129 s each on 16 vCPUs (AMD EPYC).", "r²SCAN+rVV10 single point of a slab in our DFT code, 2 runs (180 atoms): 399 to 686 s each on 60 vCPUs (Intel Xeon).", "r²SCAN+rVV10 single point of a slab in our DFT code, 3 runs (60 to 120 atoms): 113 to 231 s each on 16 vCPUs (AMD EPYC)."]}